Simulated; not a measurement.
{"material": "Fm-3m HfO₂(111) on I4₁/amd YPO₄(100)", "family": "junctions of semiconductors and insulators", "design": {"substrate": "YPO4", "film": "HfO2 Fm-3m", "fit": 1}, "method": "One abrupt interface between two stoichiometric slabs in vacuum, at 0 K, with the film strained to the substrate. Indices are on the axes of each space group's standard setting. Each crystal was relaxed beforehand in r²SCAN+rVV10 in VASP. The learned potential PET-MAD ranked its faces and endings, and with D3 chose the arrangement, and but for magnetic metals and some other magnets set the film's thinning and inner displacements and each slab's far face, which DFT holds as they are. r²SCAN+rVV10 in our DFT code (PAW, 480 eV, dipole correction) relaxed up to 6 Å on each side of the interface, and the same atoms of each slab alone, for up to three pairs of endings. The values are those of the pair with the highest work of separation less the cost of its two cuts, which is the potential's less what the bare slabs gain in DFT. Band edges are those of the unstrained bulk crystals in HSE06, plus any spin–orbit shift from r²SCAN in VASP, lined up by the atoms' potentials in each slab's middle, and followed to the interface along any field there.", "check_against_measurements": {"summary": "The valence offsets were compared with published measurements on 103 pairs, whatever face was measured, and the conduction offsets on 40, many of them derived from measured gaps. They were 0.91 and 0.93 eV off (root mean square). Half of the valence offsets were within 0.38 eV, but 19 missed by over 1 eV, and the worst by 3.9 eV. Sorted afterwards, those with a face that is said to be made neutral by a partly filled plane, or with a warning of a field, did no better than predicting no change, and those with a gap of over 6 eV were about 1.2 eV off. The work and the dipole are unchecked. About a fifth of the library was added after this comparison: most of its magnets, ordered alloys and semimetals, every crystal of over 24 atoms, and those with Pr, Nd or a noble gas.", "properties": {"valence offset": {"bar": "missed, with a mean error in a change of 0.92 eV, against a bar of 0.35 and 1.76 for predicting no change", "least_change_taken_as_resolved": "0.95 eV"}, "conduction offset": {"bar": "missed, with a mean error in a change of 0.70 eV, against a bar of 0.35 and 1.42 for predicting no change", "least_change_taken_as_resolved": "0.95 eV"}}}, "known_limit": "Our DFT code often warns that a k-mesh, which is shifted off Γ, lacks the crystal's symmetry. For 107 bulk crystals with that warning, the HSE06 gaps were within 0.1 eV of VASP's. Its effect on the slabs is untested.", "warnings": ["Nothing tests how far the two crystals would react in time, or whether this interface could be grown. Other faces, endings or oxygen contents can give very different values."], "substrate": {"formula": "YPO4", "space_group": "I4_1/amd", "lattice_lengths_A": [6.861, 6.861, 6.022], "face": "(100)", "cells_in_the_ending": 1, "outer_planes_before_relaxing": "O₂, Y₂P₂O₄ at 1.2 Å, O₂ at 2.4 Å", "on_the_relaxed_bare_face": "each element's outermost atom lies at a depth of 0.0 Å for O, 1.1 Å for P and 1.2 Å for Y", "hse06_gap_eV": 7.87, "r2scan_rvv10_gap_without_spin_orbit_coupling_eV": 6.61, "spin_orbit_coupling_included": true, "bare_ionisation_energy_eV": 8.81, "bare_electron_affinity_eV": 0.93}, "film": {"formula": "HfO2", "space_group": "Fm-3m", "lattice_lengths_A": [5.038, 5.038, 5.038], "face": "(111)", "cells_in_the_ending": 1, "outer_planes_before_relaxing": "O, Hf at 0.7 Å, O at 1.5 Å, O at 2.9 Å", "on_the_relaxed_bare_face": "each element's outermost atom lies at a depth of 0.0 Å for O and 0.9 Å for Hf", "note": "The lattice lengths are the unstrained crystal's, and the bare levels the strained film's.", "hse06_gap_eV": 5.43, "r2scan_rvv10_gap_without_spin_orbit_coupling_eV": 4.29, "spin_orbit_coupling_included": true, "bare_ionisation_energy_eV": 8.03, "bare_electron_affinity_eV": 2.6}, "fit": "4 cells of HfO₂(111) on 1 of YPO₄(100), with [1-21] along [001], in 41.3 Å² and 156 atoms; the film is strained by −2.4% and −3.7% in the plane and +4.0% along its normal", "values": {"valence_offset_eV": 0.4, "conduction_offset_eV": -2.04, "work_of_separation_J_per_m2": 1.34, "shortest_distance_across_A": 2.07, "interface_dipole_eV": -0.37, "alignment": "straddling (type I), with the lower conduction edge in HfO₂ and the higher valence edge in HfO₂"}, "standard_errors": {}, "definitions": {"valence_offset_eV": "The film's valence edge less the substrate's.", "conduction_offset_eV": "The film's conduction edge less the substrate's.", "work_of_separation_J_per_m2": "The energy to part the interface into two relaxed slabs, with the film still strained.", "shortest_distance_across_A": "The shortest distance between an atom of the substrate and one of the film.", "interface_dipole_eV": "How far joining raises the film's levels against the substrate's, from where a common vacuum level puts them."}, "search": ["the learned potential PET-MAD, with D3's dispersion, relaxed 32 placings, and has a work of separation of 1.33 J/m² for this one", "YPO₄ ends, before relaxing and in one cell of its face, in O₂, Y₂P₂O₄ at 1.2 Å, O₂ at 2.4 Å", "HfO₂ ends, before relaxing and in one cell of its face, in O, Hf at 0.7 Å, O at 1.5 Å, O at 2.9 Å"], "other_endings": [], "bonding": "shortest distance across 2.07 Å (Hf–O, the film's atom first); contacts within 1.17 times their covalent radii and 0.7 Å of both atoms' shortest: Hf–O 4.8 per nm² at 2.07–2.18 Å, O–Y 7.3 per nm² at 2.31–2.88 Å", "structure": {"cell_A": [[6.022, 0.0, 0.0], [0.0, 6.861, 0.0], [0.0, 0.0, 56.0]], "symbols": "O O Y Y P P O O O O O O O O Y Y P P O O O O O O O O Y Y P P O O O O O O O O Y Y P P O O O O O O O O Y Y P P O O O O O O O O Y Y P P O O O O O O O Hf O O Hf O O Hf O O Hf O O Hf O O Hf O O Hf O O Hf O O Hf O O Hf O O Hf O O Hf O O Hf O O Hf O O Hf O O Hf O O Hf O O Hf O O Hf O O Hf O O Hf O O Hf O O Hf O O Hf O O Hf O O Hf O O Hf O O Hf O", "substrate_atoms": 72, "positions_from_the_learned_potential_A": [[5.03, 3.43, 7.53], [5.51, 6.86, 7.53], [1.41, 6.86, 8.77], [3.1, 3.43, 8.77], [0.02, 3.43, 8.65], [4.5, 6.86, 8.65], [1.02, 2.24, 8.64], [3.49, 1.19, 8.64], [1.02, 4.62, 8.63], [3.49, 5.67, 8.63], [5.39, 6.86, 9.94], [5.15, 3.43, 9.94], [2.03, 6.86, 10.95], [2.48, 3.43, 10.95], [4.53, 3.43, 12.15], [6.0, 0.0, 12.15], [3.0, 6.86, 12.15], [1.51, 3.43, 12.16], [3.96, 5.66, 12.16], [0.56, 4.64, 12.16], [3.96, 1.21, 12.16], [0.56, 2.23, 12.16], [2.46, 3.43, 13.36], [2.05, 0.0, 13.36], [5.07, 3.43, 14.39], [5.47, 0.0, 14.39], [1.51, 6.86, 15.59], [3.01, 3.43, 15.59], [0.0, 3.43, 15.59], [4.52, 0.0, 15.59], [0.96, 2.23, 15.59], [3.56, 1.2, 15.59], [0.96, 4.63, 15.59], [3.56, 5.66, 15.59], [5.47, 0.0, 16.8], [5.07, 3.43, 16.8], [2.05, 0.0, 17.82], [2.46, 3.43, 17.82], [4.52, 3.43, 19.02], [0.0, 0.0, 19.02], [3.01, 0.0, 19.02], [1.51, 3.43, 19.02], [3.97, 5.66, 19.02], [0.55, 4.63, 19.02], [3.97, 1.2, 19.02], [0.55, 2.23, 19.02], [2.46, 3.43, 20.23], [2.05, 0.0, 20.23], [5.07, 3.43, 21.25], [5.47, 0.0, 21.25], [1.5, 0.0, 22.42], [3.01, 3.43, 22.48], [6.01, 3.43, 22.48], [4.53, 6.86, 22.47], [0.95, 2.23, 22.47], [3.57, 1.2, 22.46], [0.95, 4.63, 22.47], [3.57, 5.66, 22.46], [5.51, 6.86, 23.64], [5.05, 3.43, 23.69], [2.03, 6.86, 24.63], [2.4, 3.43, 24.72], [4.44, 3.43, 26.04], [0.09, 6.86, 25.97], [3.13, 6.86, 25.69], [1.44, 3.43, 25.91], [4.06, 5.65, 25.65], [0.48, 4.62, 25.96], [4.06, 1.2, 25.65], [0.48, 2.23, 25.96], [2.41, 3.42, 27.09], [2.3, 6.86, 26.98], [4.64, 3.42, 48.47], [2.62, 3.42, 47.62], [3.64, 5.14, 46.84], [2.61, 3.42, 45.42], [3.61, 5.14, 44.63], [4.62, 3.42, 43.85], [3.6, 5.14, 42.38], [4.61, 3.42, 41.6], [2.6, 3.42, 40.82], [4.6, 3.42, 39.35], [2.6, 3.42, 38.58], [3.61, 5.14, 37.79], [2.59, 3.42, 36.33], [3.6, 5.14, 35.55], [4.61, 3.42, 34.77], [3.69, 5.07, 33.18], [4.67, 3.42, 32.43], [2.29, 3.42, 31.57], [4.48, 3.42, 30.38], [2.65, 3.42, 29.27], [3.96, 4.96, 28.39], [4.64, 6.85, 48.47], [2.62, 6.85, 47.62], [3.64, 1.71, 46.84], [2.61, 6.85, 45.42], [3.61, 1.71, 44.63], [4.62, 6.85, 43.85], [3.6, 1.71, 42.38], [4.61, 6.85, 41.6], [2.6, 6.85, 40.82], [4.6, 6.85, 39.35], [2.6, 6.85, 38.58], [3.61, 1.71, 37.79], [2.59, 6.85, 36.33], [3.6, 1.71, 35.55], [4.61, 6.85, 34.77], [3.69, 1.78, 33.18], [4.59, 6.85, 32.42], [2.52, 6.85, 31.92], [4.46, 6.85, 30.29], [2.88, 6.85, 28.97], [3.96, 1.89, 28.39], [1.63, 5.14, 48.47], [5.63, 5.14, 47.62], [0.62, 6.85, 46.84], [5.62, 5.14, 45.42], [0.6, 6.85, 44.63], [1.61, 5.14, 43.85], [0.59, 6.85, 42.38], [1.6, 5.14, 41.6], [5.62, 5.14, 40.82], [1.59, 5.14, 39.35], [5.61, 5.14, 38.58], [0.6, 6.85, 37.79], [5.61, 5.14, 36.33], [0.59, 6.85, 35.55], [1.6, 5.14, 34.77], [0.49, 6.85, 33.36], [1.62, 5.15, 32.6], [5.81, 5.19, 31.59], [1.78, 5.35, 29.74], [5.68, 5.15, 29.48], [6.0, 6.85, 28.26], [1.63, 1.71, 48.47], [5.63, 1.7, 47.62], [0.62, 3.42, 46.84], [5.62, 1.71, 45.42], [0.6, 3.42, 44.63], [1.61, 1.71, 43.85], [0.59, 3.42, 42.38], [1.6, 1.71, 41.6], [5.62, 1.71, 40.82], [1.59, 1.71, 39.35], [5.61, 1.71, 38.58], [0.6, 3.42, 37.79], [5.61, 1.71, 36.33], [0.59, 3.42, 35.55], [1.6, 1.71, 34.77], [0.52, 3.42, 33.35], [1.62, 1.69, 32.6], [5.81, 1.66, 31.59], [1.78, 1.49, 29.74], [5.68, 1.7, 29.48], [0.47, 3.42, 28.76]], "relaxed_positions_A": [[5.03, 3.43, 7.53], [5.51, 6.86, 7.53], [1.41, 6.86, 8.77], [3.1, 3.43, 8.77], [0.02, 3.43, 8.65], [4.5, 6.86, 8.65], [1.02, 2.24, 8.64], [3.49, 1.19, 8.64], [1.02, 4.62, 8.63], [3.49, 5.67, 8.63], [5.39, 6.86, 9.94], [5.15, 3.43, 9.94], [2.03, 6.86, 10.95], [2.48, 3.43, 10.95], [4.53, 3.43, 12.15], [6.0, 0.0, 12.15], [3.0, 6.86, 12.15], [1.51, 3.43, 12.16], [3.96, 5.66, 12.16], [0.56, 4.64, 12.16], [3.96, 1.21, 12.16], [0.56, 2.23, 12.16], [2.46, 3.43, 13.36], [2.05, 0.0, 13.36], [5.07, 3.43, 14.39], [5.47, 0.0, 14.39], [1.51, 6.86, 15.59], [3.01, 3.43, 15.59], [0.0, 3.43, 15.59], [4.52, 0.0, 15.59], [0.96, 2.23, 15.59], [3.56, 1.2, 15.59], [0.96, 4.63, 15.59], [3.56, 5.66, 15.59], [5.47, 0.0, 16.8], [5.07, 3.43, 16.8], [2.05, 0.0, 17.82], [2.46, 3.43, 17.82], [4.52, 3.43, 19.02], [0.0, 0.0, 19.02], [3.01, 0.0, 19.02], [1.51, 3.43, 19.02], [3.97, 5.66, 19.02], [0.55, 4.63, 19.02], [3.97, 1.2, 19.02], [0.55, 2.23, 19.02], [2.46, 3.43, 20.23], [2.05, 0.0, 20.23], [5.07, 3.43, 21.25], [5.47, 0.0, 21.25], [1.49, -0.0, 22.42], [3.01, 3.43, 22.47], [6.0, 3.43, 22.48], [4.53, 6.86, 22.47], [0.95, 2.23, 22.47], [3.56, 1.2, 22.47], [0.95, 4.63, 22.47], [3.56, 5.66, 22.47], [5.51, 6.86, 23.65], [5.05, 3.43, 23.69], [2.03, 6.86, 24.63], [2.39, 3.43, 24.72], [4.44, 3.43, 26.01], [0.08, 6.86, 25.95], [3.13, 6.86, 25.69], [1.44, 3.43, 25.92], [4.06, 5.65, 25.66], [0.48, 4.63, 25.98], [4.06, 1.21, 25.66], [0.48, 2.23, 25.98], [2.41, 3.42, 27.1], [2.3, 6.86, 27.0], [4.66, 3.42, 48.48], [2.63, 3.42, 47.62], [3.65, 5.14, 46.84], [2.63, 3.42, 45.42], [3.63, 5.14, 44.64], [4.64, 3.42, 43.86], [3.62, 5.14, 42.38], [4.62, 3.42, 41.6], [2.62, 3.42, 40.82], [4.62, 3.42, 39.36], [2.62, 3.42, 38.58], [3.63, 5.14, 37.8], [2.61, 3.42, 36.34], [3.62, 5.14, 35.56], [4.63, 3.42, 34.77], [3.71, 5.07, 33.19], [4.69, 3.42, 32.42], [2.31, 3.42, 31.58], [4.49, 3.42, 30.39], [2.65, 3.42, 29.27], [3.97, 4.96, 28.4], [4.66, 6.85, 48.48], [2.63, 6.85, 47.62], [3.65, 1.71, 46.84], [2.63, 6.85, 45.42], [3.63, 1.71, 44.64], [4.64, 6.85, 43.86], [3.62, 1.71, 42.38], [4.62, 6.85, 41.6], [2.62, 6.85, 40.82], [4.62, 6.85, 39.36], [2.62, 6.85, 38.58], [3.63, 1.71, 37.8], [2.61, 6.85, 36.34], [3.62, 1.71, 35.56], [4.63, 6.85, 34.77], [3.71, 1.78, 33.19], [4.61, 6.85, 32.43], [2.54, 6.85, 31.93], [4.48, 6.85, 30.3], [2.9, 6.85, 28.97], [3.97, 1.89, 28.4], [1.65, 5.14, 48.48], [5.65, 5.14, 47.62], [0.64, 6.85, 46.84], [5.64, 5.14, 45.42], [0.62, 6.85, 44.64], [1.63, 5.14, 43.86], [0.6, 6.85, 42.38], [1.61, 5.14, 41.6], [5.63, 5.14, 40.82], [1.61, 5.14, 39.36], [5.63, 5.14, 38.58], [0.61, 6.85, 37.8], [5.62, 5.14, 36.34], [0.61, 6.85, 35.56], [1.62, 5.14, 34.77], [0.51, 6.85, 33.37], [1.64, 5.15, 32.59], [5.82, 5.18, 31.6], [1.79, 5.36, 29.76], [5.69, 5.15, 29.48], [6.0, 6.86, 28.26], [1.65, 1.71, 48.48], [5.65, 1.71, 47.62], [0.64, 3.42, 46.84], [5.64, 1.71, 45.42], [0.62, 3.42, 44.64], [1.63, 1.71, 43.86], [0.6, 3.42, 42.38], [1.61, 1.71, 41.6], [5.63, 1.71, 40.82], [1.61, 1.71, 39.36], [5.63, 1.71, 38.58], [0.61, 3.42, 37.8], [5.62, 1.71, 36.34], [0.61, 3.42, 35.56], [1.62, 1.71, 34.77], [0.54, 3.42, 33.36], [1.64, 1.7, 32.59], [5.82, 1.67, 31.6], [1.79, 1.49, 29.76], [5.69, 1.69, 29.48], [0.49, 3.42, 28.79]], "largest_force_eV_per_A": 0.035}, "run_times": ["structure search with the learned potential PET-MAD and D3 (156 atoms): 460 s on 16 vCPUs (AMD EPYC).", "r²SCAN+rVV10 potentials and edges of a bulk crystal in our DFT code, 2 runs (3 to 12 atoms): 7 to 15 s each on 16 vCPUs (Intel Xeon).", "HSE06 band edges of a bulk crystal in our DFT code, 2 runs (3 to 12 atoms): 8 to 9 s each on 16 vCPUs (AMD EPYC, Intel Xeon).", "r²SCAN+rVV10 relaxation of a slab in our DFT code, 3 runs (72 to 156 atoms): 37 to 475 s each on 16 vCPUs (AMD EPYC, Intel Xeon).", "r²SCAN+rVV10 single point of a slab in our DFT code, 3 runs (72 to 156 atoms): 28 to 216 s each on 16 vCPUs (AMD EPYC)."]}